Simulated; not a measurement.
{"property": "local vibrational modes of a defect", "host": "4H-SiC", "formula": "SiC", "defect": "C on a site of Si paired with P on a site of Si", "symbol": "C_Si–P_Si", "charge": "-1", "space_group_of_the_host": "P6_3mc", "series": ["Local modes of P on a site of Si paired with another defect, in 4H-SiC", "Local modes of C_Si–P_Si in 4H-SiC, by charge", "Local modes of C_Si–P_Si(-1) across hosts"], "method": "Every value is calculated by DFT, and not measured, in the plane-wave PAW program VASP 6.6.1, and is in the meta-GGA r²SCAN unless it's under another method's name. The cell has 96 sites, on the lattice of r²SCAN in our DFT code, with one mean-value k-point, a cutoff of 500 eV and the PAW files C_GW_new, P_GW and Si. Its charge has a uniform background, and its forces no correction for that. Each run began with a rough one in PBEsol, from neutral atoms, whose mismatch in charge can set off a BRMIX warning there. The form and spin that it starts from were the lowest at this charge in HSE06, in a search of many sites, shapes and spins in our DFT code, on an earlier build, in which this charge is stable for some Fermi levels. That leaves out states whose carrier spreads into the host's bands. Such a search misses a lower form in about 4% of cases. r²SCAN relaxed that start, and moved each light atom (P#2 and C#1) by ±0.02 Å along three axes. The other force constants began as the perfect supercell's in r²SCAN, with guessed springs for new bonds. Those that a local mode needs were then calculated, by further moves along it, until at least 95% of it lay along calculated moves. That analysis is by our own code. To compare methods, the screened hybrid HSE06 and the GGAs PBEsol and RPBE were each set to relax the defect in that cell, and to move it there along the highest of those modes, up to three (only the highest of a degenerate set), allowing for a small change in their shape. All keep that one lattice. Each method's own would change its values. There is no dispersion term, spin–orbit coupling, temperature or zero-point expansion of the lattice.", "lab_check": "For modes of heavier atoms, r²SCAN passed a check against 45 measured lines in semiconductors, with none in an oxide. It found no mode for one. Its harmonic values of the rest were 2.0% off on average and 9% at worst, and its changes between defects in one host were 8% off, with the right sign in 269 of the 270 that were over 3%. HSE06 was about 2% off, and PBEsol and RPBE 3 to 4% too low. Over both H and heavier atoms, 45 isotope shifts were 4.6% off. Most of the measured lines were read in abstracts, reviews and tables, and no mode in a gap of the host's bands was among them.", "known_error": "In 95 defects in oxides, nitrides and other crystals with wide gaps, a cell of about twice this size changed local modes by 0.5% on average and 2.6% at most, but for one that relaxed otherwise. A 2×2×2 k-mesh changed those of about 120 defects by 0.2% on average and 3% at most. Harder PAW files at 950 eV changed 115 defects' modes by 0.5% on average and 7% at most. Moving every atom changed three defects' by at most 0.2%. A mode near a band's edge can count as local in one cell and not in another, and one can be missed if it's weakly localised, above all in a gap, or if it lies mostly on a displaced neighbour. Under 1,000 cm⁻¹ HSE06's values, which come from its forces, are now and then rough. ", "definitions": "A local mode here lies outside the perfect crystal's phonon bands (over 1% above their top, or in a gap and 2.5% clear of them), and has at least 30% of its kinetic energy on the light atoms and their neighbours. The defect's other atoms may have modes of their own, which are given apart, and only where they were calculated and lie over 2% above the bands. The point group is that of the atoms within about 3 Å of the defect, to 0.05 Å. Modes that it makes degenerate are given as one, at their mean, since the cell's shape and its k-points can split them, and can lower the point group too. Wavenumbers are harmonic unless they're called anharmonic, and are for each element's commonest isotope. Whether a mode shows in infrared absorption or Raman scattering isn't calculated. A light atom's force constants and own wavenumbers are with every other atom held, along its three principal axes, and aren't lines of a spectrum. Its quartiles are those of the wavenumbers among which its kinetic energy along that axis is shared once all atoms move. Inside the host's bands these are rough, since they rest mostly on the perfect crystal's force constants, and are no sharp lines. A small v is a vacancy.", "notes": ["It may have further local modes, whose calculation didn't settle."], "structure_in_r²SCAN": {"shape": "One C lies 0.79 Å from a 4-fold site of Si, with 3 C at 1.60 to 1.62 Å. One P lies on a 4-fold site of Si, with 4 C at 1.70 to 1.85 Å. Those two atoms are 3.76 Å apart.", "point_group": "C1", "atoms_Å": {"C#1": "0.000 0.000 0.000", "P#2": "-1.502 -3.435 -0.302", "C#3": "1.382 0.131 -0.803", "C#4": "-1.385 0.128 -0.800", "C#5": "-0.003 -0.668 1.473", "C#6": "-0.067 -2.772 -0.939", "C#7": "-1.594 -5.174 -0.865", "C#8": "-3.022 -2.575 -0.869", "C#9": "-1.544 -3.417 1.546"}, "largest_force_left_eV/Å": 0.01}, "electrons_in_r²SCAN": {"net_spin_μB": 0, "least_gap_within_one_spin_at_the_k_point_eV": 1.35, "energies_of_other_net_spins_above_it_unrelaxed_eV": {"2 μB": 1.31}}, "top_of_the_host's_phonon_bands_in_r²SCAN": "956 cm⁻¹, from the force constants of a perfect cell of 160 sites. Those lack the long-range field of the longest longitudinal optical waves, which may lie higher, or in a gap. Without that field a gap among the optical bands can also close, and a mode in it then isn't listed.", "local_modes": [{"r²SCAN_wavenumber_cm⁻¹": 1012, "degeneracy": 1, "lies": "6% above the host's phonon bands, but so near them that the longest longitudinal optical waves, which the cell lacks, may reach it", "motion": "It mainly stretches C#6–P#2.", "shares_of_its_kinetic_energy": {"C#6": 0.74, "P#2": 0.12}, "moves_for_a_longest_of_1": {"C#1": "-0.04 -0.01 0.03", "P#2": "-0.22 -0.09 0.09", "C#3": "0.02 -0.06 -0.03", "C#4": "0.03 0.03 -0.03", "C#6": "0.89 0.23 -0.40", "C#7": "-0.01 -0.06 0.00"}, "changes_of_bonds_with_those_moves": {"P#2–C#6": 1.24}, "isotopes_in_r²SCAN": [{"change": "¹³C in place of ¹²C at C#6", "wavenumber_cm⁻¹": 983, "shift_cm⁻¹": -28.6}], "by_method_cm⁻¹": {"r²SCAN": 1012, "HSE06": 1020, "PBEsol": 992, "RPBE": 994}, "methods'_range_as_%_of_their_mean": 2.8}], "light_atoms_in_r²SCAN": [{"atom": "P#2", "neighbours_Å": {"C#6": 1.705, "C#7": 1.83, "C#8": 1.836, "C#9": 1.848}, "principal_axes": [{"axis": "-0.87 -0.33 0.37", "force_constant_eV/Å²": 38.3, "own_wavenumber_cm⁻¹": 580, "quartiles_cm⁻¹": [330, 430, 620]}, {"axis": "-0.49 0.56 -0.67", "force_constant_eV/Å²": 29.2, "own_wavenumber_cm⁻¹": 506, "quartiles_cm⁻¹": [360, 440, 560]}, {"axis": "-0.01 0.76 0.65", "force_constant_eV/Å²": 27.6, "own_wavenumber_cm⁻¹": 493, "quartiles_cm⁻¹": [340, 420, 570]}]}, {"atom": "C#1", "neighbours_Å": {"C#3": 1.604, "C#4": 1.605, "C#5": 1.617}, "principal_axes": [{"axis": "-0.98 -0.07 0.17", "force_constant_eV/Å²": 25.3, "own_wavenumber_cm⁻¹": 757, "quartiles_cm⁻¹": [570, 790, 930]}, {"axis": "0.19 -0.31 0.93", "force_constant_eV/Å²": 24.2, "own_wavenumber_cm⁻¹": 741, "quartiles_cm⁻¹": [570, 770, 900]}, {"axis": "-0.01 0.95 0.32", "force_constant_eV/Å²": 9.95, "own_wavenumber_cm⁻¹": 475, "quartiles_cm⁻¹": [410, 450, 470]}]}], "bonds_by_method_Å": {"P#2–C#6": {"r²SCAN": 1.705, "HSE06": 1.705, "PBEsol": 1.713, "RPBE": 1.714}, "mean from C#1 to C#3, C#4 and C#5": {"r²SCAN": 1.609, "HSE06": 1.601, "PBEsol": 1.577, "RPBE": 1.591}}, "host_crystal": {"primitive_cell_Å": ["3.0779 0.0000 0.0000", "-1.5390 2.6655 0.0000", "0.0000 0.0000 10.0772"], "supercell_matrices": {"96 sites": [[4, 2, 0], [-2, 2, 0], [1, 2, 1]]}}, "run_times": ["r²SCAN relaxation, force constants and local modes, in VASP, in the small cell (96 atoms): 8,280 s on 16 vCPUs (Intel Xeon).", "HSE06 relaxation and displacements, in VASP, in the small cell (96 atoms): 763 s on 32 vCPUs (Intel Xeon).", "PBEsol relaxation and displacements, in VASP, in the small cell (96 atoms): 334 s on 16 vCPUs (AMD EPYC).", "RPBE relaxation and displacements, in VASP, in the small cell (96 atoms): 381 s on 16 vCPUs (AMD EPYC).", "r²SCAN single point at another spin, in VASP, in the small cell (96 atoms): 184 s on 16 vCPUs (Intel Xeon)."]}